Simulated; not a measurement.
{"formula": "ZrTi2Sn", "space_group": "Cmcm", "property": "altermagnetism and spin splitting", "method": {"name": "r²SCAN", "program": "dft", "known_error": "Its classing of a given order agreed with a second analysis for all 137 antiferromagnets in our tests, so it is as sure as the calculated order and structure."}, "notes": ["The values leave out spin–orbit coupling."], "caution": "The crystal's structure or ground state is in some doubt; see the notes after the results.", "structure": {"cell": {"a": 3.995, "b": 20.075, "c": 4.014}, "sites": [["Zr", "4c", 0, 0.1964, 0.25], ["Ti", "4c", 0, 0.5505, 0.25], ["Ti", "4c", 0, 0.9494, 0.25], ["Sn", "4c", 0, 0.3436, 0.25]], "relaxed_in": "r²SCAN", "starting_structure": "a guess, made by putting other elements into another crystal's structure, and relaxing or resizing it with learned potentials"}, "values": {"is_altermagnet": false, "largest_spin_moment_within_a_sphere_μB": 0.41}, "ground_state": {"method": "r²SCAN", "program": "dft", "energy_above_hull_meV_per_atom": 0, "magnetic_order": "antiferromagnetic", "kind_of_order_is_decided_in_this_method": false}, "notes_on_the_results": {"notes": ["In the calculated order, spins are opposed in all of the Ti1–Ti1 pairs at 2.85 Å and in all at 4.00 Å. An element's sites are numbered as they come in the structure. The real crystal's pattern can be another.", "It isn't an altermagnet, since a translation takes one spin's atoms to the other's, which makes the two spins' bands the same at every k-point. None of the orders that were searched is one.", "The remaining notes are on the crystal's structure and ground state.", "The magnetic order is undecided, since the lowest states are too close to rank with confidence. Only some starts reach its moments, and DFT often gives such a metal moments that the real one lacks, so this one's may not be real."]}}